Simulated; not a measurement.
{"formula": "YSiF7", "space_group": "P2_1", "property": "infrared spectrum", "method": {"name": "r²SCAN, from the harmonic vibrations at Γ and the Born charges", "program": "dft", "known_error": "In our tests of r²SCAN on 200 measured infrared and Raman lines of 41 crystals, half of the frequencies were within 1.6% and nine in ten within 7%, soft ones worst, but no intensity was compared with a measurement."}, "notes": ["By symmetry, the optical modes are 26A + 25B, seen in both Raman and infrared spectra.", "Only a few kinds of bond are examined in naming a mode's motion, so it may also stretch others.", "The lines are at their harmonic, transverse frequencies. Stability away from Γ wasn't calculated. Intensities are areas, averaged over directions and for a mole of the formula as it's written. A relative one has the largest as 100. Brackets give the direction of the field that is absorbed. Only the main shares of the kinetic energy are given.", "The remaining notes are on the crystal's structure and ground state.", "The gap of a halide in r²SCAN is typically 25 to 35% too narrow, by our tests."], "caution": "Some of these results are doubtful; see the notes after them.", "values": {"infrared_active_lines": 51, "strongest_line_cm-1": 683, "its_intensity_km_per_mol": 641, "total_intensity_km_per_mol": 3594, "highest_polar_longitudinal_frequency_cm-1": 849, "lines": [{"frequency_cm-1": 47, "symmetry": "A (∥ b)", "relative_intensity": 0, "raman_active": true, "kinetic_energy": "F 98%", "motion": "turns SiF₆ groups"}, {"frequency_cm-1": 52, "symmetry": "B (⊥ b)", "relative_intensity": 0, "raman_active": true, "kinetic_energy": "F 99%", "motion": "turns SiF₆ groups"}, {"frequency_cm-1": 95, "symmetry": "B (⊥ b)", "relative_intensity": 0, "raman_active": true, "kinetic_energy": "F 95%", "motion": "turns SiF₆ groups"}, {"frequency_cm-1": 109, "symmetry": "A (∥ b)", "relative_intensity": 0, "raman_active": true, "kinetic_energy": "F 46%, Y 43%"}, {"frequency_cm-1": 110, "symmetry": "B (⊥ b)", "relative_intensity": 0, "raman_active": true, "kinetic_energy": "F 67%, Y 18%", "motion": "shifts SiF₆ groups"}, {"frequency_cm-1": 120, "symmetry": "A (∥ b)", "relative_intensity": 0, "raman_active": true, "kinetic_energy": "F 94%", "motion": "turns SiF₆ groups"}, {"frequency_cm-1": 148, "symmetry": "A (∥ b)", "relative_intensity": 2, "raman_active": true, "kinetic_energy": "F 74%, Y 24%"}, {"frequency_cm-1": 159, "symmetry": "A (∥ b)", "relative_intensity": 0, "raman_active": true, "kinetic_energy": "F 92%", "motion": "turns SiF₆ groups"}, {"frequency_cm-1": 180, "symmetry": "B (⊥ b)", "relative_intensity": 2, "raman_active": true, "kinetic_energy": "F 80%, Y 19%", "motion": "turns SiF₆ groups"}, {"frequency_cm-1": 180, "symmetry": "A (∥ b)", "relative_intensity": 22, "raman_active": true, "kinetic_energy": "Y 52%, F 43%"}, {"frequency_cm-1": 186, "symmetry": "B (⊥ b)", "relative_intensity": 2, "raman_active": true, "kinetic_energy": "F 52%, Y 47%"}, {"frequency_cm-1": 188, "symmetry": "A (∥ b)", "relative_intensity": 6, "raman_active": true, "kinetic_energy": "F 75%", "motion": "shifts SiF₆ groups"}, {"frequency_cm-1": 194, "symmetry": "B (⊥ b)", "relative_intensity": 25, "raman_active": true, "kinetic_energy": "F 50%, Y 46%"}, {"frequency_cm-1": 205, "symmetry": "A (∥ b)", "relative_intensity": 3, "raman_active": true, "kinetic_energy": "F 54%, Y 44%"}, {"frequency_cm-1": 214, "symmetry": "B (⊥ b)", "relative_intensity": 40, "raman_active": true, "kinetic_energy": "F 51%, Y 48%", "motion": "stretches Y–F"}, {"frequency_cm-1": 220, "symmetry": "A (∥ b)", "relative_intensity": 0, "raman_active": true, "kinetic_energy": "F 95%"}, {"frequency_cm-1": 247, "symmetry": "B (⊥ b)", "relative_intensity": 9, "raman_active": true, "kinetic_energy": "F 92%"}, {"frequency_cm-1": 250, "symmetry": "A (∥ b)", "relative_intensity": 0, "raman_active": true, "kinetic_energy": "F 96%", "motion": "bends SiF₆ groups"}, {"frequency_cm-1": 259, "symmetry": "B (⊥ b)", "relative_intensity": 2, "raman_active": true, "kinetic_energy": "F 96%", "motion": "bends SiF₆ groups"}, {"frequency_cm-1": 262, "symmetry": "A (∥ b)", "relative_intensity": 10, "raman_active": true, "kinetic_energy": "F 50%, Y 50%", "motion": "stretches Y–F"}, {"frequency_cm-1": 278, "symmetry": "B (⊥ b)", "relative_intensity": 8, "raman_active": true, "kinetic_energy": "F 89%", "motion": "bends SiF₆ groups"}, {"frequency_cm-1": 281, "symmetry": "B (⊥ b)", "relative_intensity": 1, "raman_active": true, "kinetic_energy": "F 96%", "motion": "bends SiF₆ groups"}, {"frequency_cm-1": 284, "symmetry": "A (∥ b)", "relative_intensity": 0, "raman_active": true, "kinetic_energy": "F 97%", "motion": "bends SiF₆ groups"}, {"frequency_cm-1": 300, "symmetry": "A (∥ b)", "relative_intensity": 0, "raman_active": true, "kinetic_energy": "F 96%", "motion": "bends SiF₆ groups"}, {"frequency_cm-1": 306, "symmetry": "B (⊥ b)", "relative_intensity": 1, "raman_active": true, "kinetic_energy": "F 96%"}, {"frequency_cm-1": 373, "symmetry": "A (∥ b)", "relative_intensity": 4, "raman_active": true, "kinetic_energy": "F 98%", "motion": "bends SiF₆ groups"}, {"frequency_cm-1": 379, "symmetry": "A (∥ b)", "relative_intensity": 0, "raman_active": true, "kinetic_energy": "F 98%", "motion": "bends SiF₆ groups"}, {"frequency_cm-1": 384, "symmetry": "B (⊥ b)", "relative_intensity": 3, "raman_active": true, "kinetic_energy": "F 99%", "motion": "bends SiF₆ groups"}, {"frequency_cm-1": 395, "symmetry": "B (⊥ b)", "relative_intensity": 2, "raman_active": true, "kinetic_energy": "F 99%", "motion": "bends SiF₆ groups"}, {"frequency_cm-1": 405, "symmetry": "B (⊥ b)", "relative_intensity": 2, "raman_active": true, "kinetic_energy": "F 99%", "motion": "bends SiF₆ groups"}, {"frequency_cm-1": 406, "symmetry": "A (∥ b)", "relative_intensity": 4, "raman_active": true, "kinetic_energy": "F 98%", "motion": "bends SiF₆ groups"}, {"frequency_cm-1": 421, "symmetry": "A (∥ b)", "relative_intensity": 5, "raman_active": true, "kinetic_energy": "F 97%", "motion": "bends SiF₆ groups"}, {"frequency_cm-1": 435, "symmetry": "B (⊥ b)", "relative_intensity": 30, "raman_active": true, "kinetic_energy": "F 93%", "motion": "stretches Y–F"}, {"frequency_cm-1": 470, "symmetry": "A (∥ b)", "relative_intensity": 0, "raman_active": true, "kinetic_energy": "F 98%", "motion": "stretches Si–F antisymmetrically"}, {"frequency_cm-1": 481, "symmetry": "B (⊥ b)", "relative_intensity": 2, "raman_active": true, "kinetic_energy": "F 90%", "motion": "stretches Si–F antisymmetrically"}, {"frequency_cm-1": 484, "symmetry": "A (∥ b)", "relative_intensity": 1, "raman_active": true, "kinetic_energy": "F 88%", "motion": "stretches Si–F antisymmetrically"}, {"frequency_cm-1": 488, "symmetry": "B (⊥ b)", "relative_intensity": 0, "raman_active": true, "kinetic_energy": "F 74%, Si 23%", "motion": "bends SiF₆ groups"}, {"frequency_cm-1": 489, "symmetry": "A (∥ b)", "relative_intensity": 1, "raman_active": true, "kinetic_energy": "F 77%, Si 20%", "motion": "bends SiF₆ groups"}, {"frequency_cm-1": 493, "symmetry": "B (⊥ b)", "relative_intensity": 1, "raman_active": true, "kinetic_energy": "F 75%, Si 23%", "motion": "bends SiF₆ groups"}, {"frequency_cm-1": 502, "symmetry": "B (⊥ b)", "relative_intensity": 2, "raman_active": true, "kinetic_energy": "F 74%, Si 22%", "motion": "bends SiF₆ groups"}, {"frequency_cm-1": 503, "symmetry": "A (∥ b)", "relative_intensity": 0, "raman_active": true, "kinetic_energy": "F 80%, Si 16%", "motion": "bends SiF₆ groups"}, {"frequency_cm-1": 510, "symmetry": "A (∥ b)", "relative_intensity": 0, "raman_active": true, "kinetic_energy": "F 79%, Si 17%", "motion": "bends SiF₆ groups"}, {"frequency_cm-1": 591, "symmetry": "B (⊥ b)", "relative_intensity": 5, "raman_active": true, "kinetic_energy": "F 97%", "motion": "stretches Si–F antisymmetrically"}, {"frequency_cm-1": 683, "symmetry": "A (∥ b)", "relative_intensity": 100, "raman_active": true, "kinetic_energy": "Si 54%, F 46%", "motion": "stretches Si–F antisymmetrically"}, {"frequency_cm-1": 684, "symmetry": "B (⊥ b)", "relative_intensity": 30, "raman_active": true, "kinetic_energy": "Si 50%, F 50%", "motion": "stretches Si–F antisymmetrically"}, {"frequency_cm-1": 701, "symmetry": "B (⊥ b)", "relative_intensity": 28, "raman_active": true, "kinetic_energy": "F 86%", "motion": "stretches Si–F"}, {"frequency_cm-1": 713, "symmetry": "A (∥ b)", "relative_intensity": 0, "raman_active": true, "kinetic_energy": "F 75%, Si 24%", "motion": "stretches Si–F"}, {"frequency_cm-1": 718, "symmetry": "B (⊥ b)", "relative_intensity": 97, "raman_active": true, "kinetic_energy": "Si 54%, F 45%", "motion": "stretches Si–F antisymmetrically"}, {"frequency_cm-1": 725, "symmetry": "B (⊥ b)", "relative_intensity": 84, "raman_active": true, "kinetic_energy": "Si 50%, F 50%", "motion": "stretches Si–F antisymmetrically"}, {"frequency_cm-1": 731, "symmetry": "A (∥ b)", "relative_intensity": 20, "raman_active": true, "kinetic_energy": "F 59%, Si 40%", "motion": "stretches Si–F antisymmetrically"}, {"frequency_cm-1": 744, "symmetry": "A (∥ b)", "relative_intensity": 0, "raman_active": true, "kinetic_energy": "Si 58%, F 41%", "motion": "stretches Si–F antisymmetrically"}]}, "structure": {"cell": {"a": 5.729, "b": 5.166, "c": 7.67, "beta": 101.69}, "sites": [["Y", "2a", 0.1661, 0, 0.1877], ["Si", "2a", 0.3053, 0.0175, 0.7191], ["F", "2a", 0.0842, 0.7999, 0.7123], ["F", "2a", 0.105, 0.263, 0.7017], ["F", "2a", 0.0969, 0.6333, 0.0365], ["F", "2a", 0.2646, 0.0054, 0.4958], ["F", "2a", 0.3514, 0.0349, 0.9439], ["F", "2a", 0.485, 0.281, 0.2628], ["F", "2a", 0.48, 0.7413, 0.2801]], "relaxed_in": "r²SCAN", "starting_structure": "a guess, made by putting other elements into another crystal's structure, and relaxing or resizing it with learned potentials"}, "ground_state": {"method": "r²SCAN", "program": "dft", "energy_above_hull_meV_per_atom": 10, "magnetic_order": "none"}, "notes_on_the_results": {"notes": ["The second strongest line, at 718 cm⁻¹, is 97% as strong as the strongest, so a small error could make them change places.", "The Born charges, as means over directions and each element's atoms, are 3.74 for Y, 3.85 for Si and −1.08 for F. A line's dipole needn't follow from the mean Born charges, since their principal values run from −2.00 to −0.66 for F.", "The remaining notes are on the crystal's structure and ground state.", "The crystal lies 10 meV per atom above another structure of this formula, one built by analogy with a form of YPtF₇, in space group P2_1/c."]}, "run_times": {"this_property": ["r²SCAN DFPT Γ-point phonons, permittivity and Born charges with their ground state (18 atoms, 48 k-points, further k-points of its own for the field's response): 43 s on 16 vCPUs (AMD EPYC)."]}}